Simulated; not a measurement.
{"material": "P4₂/mnm SnO₂(100) on P4₂/ncm AuI(001)", "family": "junctions of semiconductors and insulators", "design": {"substrate": "AuI", "film": "SnO2", "fit": 1}, "method": "One abrupt interface between two stoichiometric slabs in vacuum, at 0 K, with the film strained to the substrate. Indices are on the axes of each space group's standard setting. Each crystal was relaxed beforehand in r²SCAN+rVV10 in VASP. The learned potential PET-MAD ranked its faces and endings, and with D3 chose the arrangement, and but for magnetic metals and some other magnets set the film's thinning and inner displacements and each slab's far face, which DFT holds as they are. r²SCAN+rVV10 in our DFT code (PAW, 480 eV, dipole correction) relaxed up to 6 Å on each side of the interface, and the same atoms of each slab alone, for up to three pairs of endings. The values are those of the pair with the highest work of separation less the cost of its two cuts, which is the potential's less what the bare slabs gain in DFT. Band edges are those of the unstrained bulk crystals in HSE06, plus any spin–orbit shift from r²SCAN in VASP, lined up by the atoms' potentials in each slab's middle, and followed to the interface along any field there.", "check_against_measurements": {"summary": "The valence offsets were compared with published measurements on 103 pairs, whatever face was measured, and the conduction offsets on 40, many of them derived from measured gaps. They were 0.91 and 0.93 eV off (root mean square). Half of the valence offsets were within 0.38 eV, but 19 missed by over 1 eV, and the worst by 3.9 eV. Sorted afterwards, those with a face that is said to be made neutral by a partly filled plane, or with a warning of a field, did no better than predicting no change, and those with a gap of over 6 eV were about 1.2 eV off. The work and the dipole are unchecked. About a fifth of the library was added after this comparison: most of its magnets, ordered alloys and semimetals, every crystal of over 24 atoms, and those with Pr, Nd or a noble gas.", "properties": {"valence offset": {"bar": "missed, with a mean error in a change of 0.92 eV, against a bar of 0.35 and 1.76 for predicting no change", "least_change_taken_as_resolved": "0.95 eV"}, "conduction offset": {"bar": "missed, with a mean error in a change of 0.70 eV, against a bar of 0.35 and 1.42 for predicting no change", "least_change_taken_as_resolved": "0.95 eV"}}}, "warnings": ["Nothing tests how far the two crystals would react in time, or whether this interface could be grown. Other faces, endings or oxygen contents can give very different values."], "caution": "Some of these results are doubtful; see the notes after them.", "substrate": {"formula": "AuI", "space_group": "P4_2/ncm", "lattice_lengths_A": [4.278, 4.278, 13.999], "face": "(001)", "cells_in_the_ending": 1, "outer_planes_before_relaxing": "I, Au₂ at 2.1 Å", "on_the_relaxed_bare_face": "each element's outermost atom lies at a depth of 0.0 Å for I and 2.2 Å for Au", "hse06_gap_eV": 2.1, "r2scan_rvv10_gap_without_spin_orbit_coupling_eV": 1.67, "spin_orbit_coupling_included": true, "bare_ionisation_energy_eV": 5.14, "bare_electron_affinity_eV": 3.04}, "film": {"formula": "SnO2", "space_group": "P4_2/mnm", "lattice_lengths_A": [4.752, 4.752, 3.205], "face": "(100)", "cells_in_the_ending": 1, "outer_planes_before_relaxing": "O, Sn at 0.9 Å, O at 1.8 Å, O at 2.4 Å", "on_the_relaxed_bare_face": "each element's outermost atom lies at a depth of 0.0 Å for O and 1.0 Å for Sn", "note": "The lattice lengths are the unstrained crystal's, and the bare levels the strained film's.", "hse06_gap_eV": 2.85, "r2scan_rvv10_gap_without_spin_orbit_coupling_eV": 1.75, "spin_orbit_coupling_included": true, "bare_ionisation_energy_eV": 9.32, "bare_electron_affinity_eV": 6.47}, "fit": "6 cells of SnO₂(100) on 5 of AuI(001), with [010] along [120], in 91.5 Å² and 204 atoms; the film is strained by +0.7% and −0.5% in the plane and −0.2% along its normal", "values": {"valence_offset_eV": -3.52, "conduction_offset_eV": -2.77, "work_of_separation_J_per_m2": 0.21, "shortest_distance_across_A": 3.01, "interface_dipole_eV": 0.66, "alignment": "a broken gap (type III), with the lower conduction edge in SnO₂ and the higher valence edge in AuI"}, "standard_errors": {"valence_offset_eV": 0.2, "conduction_offset_eV": 0.2, "interface_dipole_eV": 0.2}, "definitions": {"valence_offset_eV": "The film's valence edge less the substrate's.", "conduction_offset_eV": "The film's conduction edge less the substrate's.", "work_of_separation_J_per_m2": "The energy to part the interface into two relaxed slabs, with the film still strained.", "shortest_distance_across_A": "The shortest distance between an atom of the substrate and one of the film.", "interface_dipole_eV": "How far joining raises the film's levels against the substrate's, from where a common vacuum level puts them.", "standard_errors": "Rough allowances for tied endings, a field in a slab, charge in r²SCAN's bands or a semimetal's gap on the k-mesh. They aren't statistical, and leave out the method's own error."}, "search": ["the learned potential PET-MAD, with D3's dispersion, relaxed 32 placings, and has a work of separation of 0.26 J/m² for this one", "AuI ends, before relaxing and in one cell of its face, in I, Au₂ at 2.1 Å", "SnO₂ ends, before relaxing and in one cell of its face, in O, Sn at 0.9 Å, O at 1.8 Å, O at 2.4 Å"], "other_endings": [], "bonding": "shortest distance across 3.01 Å (O–I, the film's atom first); contacts within 1.17 times their covalent radii and 0.7 Å of both atoms' shortest: none", "structure": {"cell_A": [[4.278, 8.555, 0.0], [-8.555, 4.278, 0.0], [0.0, 0.0, 53.76]], "symbols": "I Au Au I I Au Au I I Au Au I I Au Au I I Au Au I I Au Au I I Au Au I I Au Au I I Au Au I I Au Au I I Au Au I I Au Au I I Au Au I I Au Au I I Au Au I O Sn O O Sn O O Sn O O Sn O O Sn O O Sn O O Sn O O Sn O O Sn O O Sn O O Sn O O Sn O O Sn O O Sn O O Sn O O Sn O O Sn O O Sn O O Sn O O Sn O O Sn O O Sn O O Sn O O Sn O O Sn O O Sn O O Sn O O Sn O O Sn O O Sn O O Sn O O Sn O O Sn O O Sn O O Sn O O Sn O O Sn O O Sn O O Sn O O Sn O O Sn O O Sn O O Sn O O Sn O O Sn O O Sn O O Sn O O Sn O", "substrate_atoms": 60, "positions_from_the_learned_potential_A": [[-4.28, 6.42, 6.91], [-3.21, 5.35, 9.08], [-1.07, 7.49, 9.08], [-2.14, 4.28, 11.24], [-4.28, 6.42, 13.95], [-1.07, 5.35, 16.09], [-3.21, 7.49, 16.09], [-2.14, 4.28, 18.24], [-4.28, 6.43, 20.97], [-3.18, 5.33, 23.09], [-1.04, 7.46, 23.12], [-2.11, 4.24, 25.23], [-4.28, 10.7, 6.91], [-3.21, 9.63, 9.08], [-5.34, 3.21, 9.08], [-2.14, 8.56, 11.24], [-4.28, 10.69, 13.95], [-1.07, 9.62, 16.09], [-3.21, 11.76, 16.09], [-2.14, 8.56, 18.24], [-4.29, 10.72, 20.99], [-3.21, 9.61, 23.12], [-5.36, 3.2, 23.06], [-2.16, 8.5, 25.25], [0.0, 2.14, 6.91], [-7.49, 5.35, 9.08], [-5.34, 7.49, 9.08], [-6.42, 4.28, 11.24], [-0.0, 2.14, 13.95], [-5.35, 5.35, 16.09], [1.07, 3.21, 16.09], [-6.42, 4.28, 18.24], [-0.0, 2.14, 20.89], [-7.48, 5.33, 23.04], [-5.36, 7.48, 23.14], [-6.43, 4.27, 25.19], [0.0, 6.42, 6.91], [1.07, 5.35, 9.08], [3.21, 7.49, 9.08], [2.14, 4.28, 11.24], [-0.0, 6.42, 13.95], [-5.35, 9.62, 16.09], [1.07, 7.49, 16.09], [2.14, 4.28, 18.24], [0.03, 6.38, 20.97], [1.1, 5.33, 23.16], [3.19, 7.5, 23.16], [-6.36, 8.56, 25.32], [-4.28, 2.14, 6.91], [1.07, 9.63, 9.08], [-1.07, 3.21, 9.08], [2.14, 8.56, 11.24], [0.0, 10.69, 13.95], [-1.07, 1.07, 16.09], [-3.21, 3.21, 16.09], [2.14, 8.56, 18.24], [0.03, 10.65, 20.94], [1.07, 9.61, 23.14], [-1.04, 3.19, 23.07], [2.13, 8.58, 25.32], [-4.25, 11.57, 46.85], [-2.56, 11.39, 45.8], [-7.78, 4.52, 44.92], [-3.18, 10.15, 44.31], [-5.03, 10.01, 43.4], [-6.16, 4.19, 42.47], [-4.37, 11.33, 41.97], [-2.54, 11.43, 41.04], [-7.85, 4.38, 40.07], [-3.21, 10.09, 39.63], [-5.03, 10.0, 38.67], [-6.14, 4.22, 37.71], [-4.36, 11.35, 37.25], [-2.54, 11.43, 36.3], [-7.85, 4.38, 35.33], [-3.21, 10.09, 34.89], [-5.03, 10.0, 33.92], [-6.15, 4.21, 32.97], [-4.38, 11.32, 32.48], [-2.54, 11.44, 31.57], [-7.82, 4.43, 30.63], [-3.15, 10.21, 30.04], [-5.05, 9.97, 29.17], [-6.02, 4.45, 28.12], [-6.39, 7.3, 46.85], [-4.7, 7.11, 45.8], [-5.64, 8.8, 44.92], [-5.32, 5.88, 44.31], [-7.17, 5.73, 43.4], [-4.02, 8.47, 42.47], [-6.51, 7.05, 41.97], [-4.68, 7.15, 41.04], [-5.71, 8.66, 40.07], [-5.35, 5.81, 39.63], [-7.17, 5.73, 38.67], [-4.0, 8.5, 37.71], [-6.5, 7.07, 37.25], [-4.68, 7.15, 36.3], [-5.71, 8.66, 35.33], [-5.35, 5.81, 34.89], [-7.17, 5.73, 33.92], [-4.01, 8.49, 32.97], [-6.51, 7.05, 32.47], [-4.67, 7.16, 31.56], [-5.68, 8.71, 30.62], [-5.28, 5.95, 30.03], [-7.19, 5.69, 29.18], [-3.86, 8.78, 28.06], [-1.4, 10.15, 46.85], [0.29, 9.96, 45.8], [-4.93, 3.09, 44.92], [-0.33, 8.73, 44.31], [-2.18, 8.59, 43.4], [-3.3, 2.77, 42.47], [-1.52, 9.91, 41.97], [0.31, 10.01, 41.04], [-5.0, 2.96, 40.07], [-0.36, 8.66, 39.63], [-2.18, 8.58, 38.67], [-3.29, 2.79, 37.71], [-1.51, 9.92, 37.25], [0.31, 10.01, 36.3], [-5.0, 2.96, 35.33], [-0.36, 8.66, 34.89], [-2.18, 8.58, 33.92], [-3.29, 2.79, 32.97], [-1.52, 9.9, 32.48], [0.32, 10.01, 31.57], [-4.97, 3.01, 30.64], [-0.29, 8.79, 30.04], [-2.2, 8.54, 29.17], [-3.16, 3.06, 28.08], [-3.54, 5.87, 46.85], [-1.85, 5.68, 45.8], [-2.79, 7.37, 44.92], [-2.46, 4.45, 44.31], [-4.32, 4.31, 43.4], [-1.17, 7.05, 42.47], [-3.66, 5.63, 41.97], [-1.82, 5.73, 41.04], [-2.86, 7.24, 40.07], [-2.5, 4.38, 39.63], [-4.32, 4.3, 38.67], [-1.15, 7.07, 37.71], [-3.65, 5.64, 37.25], [-1.82, 5.73, 36.3], [-2.86, 7.24, 35.33], [-2.5, 4.38, 34.89], [-4.32, 4.3, 33.92], [-1.16, 7.07, 32.97], [-3.66, 5.62, 32.47], [-1.82, 5.74, 31.56], [-2.83, 7.29, 30.62], [-2.43, 4.51, 30.04], [-4.34, 4.25, 29.19], [-1.02, 7.35, 28.07], [1.45, 8.72, 46.85], [3.14, 8.53, 45.8], [-2.08, 1.67, 44.92], [2.53, 7.3, 44.31], [0.67, 7.16, 43.4], [-0.45, 1.34, 42.47], [1.33, 8.48, 41.97], [3.17, 8.58, 41.04], [-2.15, 1.53, 40.07], [2.49, 7.24, 39.63], [0.67, 7.15, 38.67], [-0.44, 1.37, 37.71], [1.35, 8.5, 37.25], [3.17, 8.58, 36.3], [-2.15, 1.53, 35.33], [2.49, 7.24, 34.89], [0.67, 7.15, 33.92], [-0.44, 1.36, 32.97], [1.33, 8.47, 32.48], [3.17, 8.59, 31.56], [-2.12, 1.58, 30.63], [2.56, 7.37, 30.03], [0.65, 7.11, 29.16], [-0.29, 1.64, 28.07], [-0.69, 4.44, 46.85], [1.0, 4.26, 45.8], [0.06, 5.95, 44.92], [0.39, 3.02, 44.31], [-1.47, 2.88, 43.4], [1.69, 5.62, 42.47], [-0.81, 4.2, 41.97], [1.03, 4.3, 41.04], [-0.01, 5.81, 40.07], [0.35, 2.96, 39.63], [-1.47, 2.88, 38.67], [1.7, 5.64, 37.71], [-0.79, 4.22, 37.25], [1.03, 4.3, 36.3], [-0.01, 5.81, 35.33], [0.35, 2.96, 34.89], [-1.47, 2.88, 33.92], [1.7, 5.64, 32.97], [-0.81, 4.2, 32.48], [1.03, 4.31, 31.56], [0.02, 5.86, 30.62], [0.42, 3.09, 30.04], [-1.49, 2.83, 29.16], [1.83, 5.91, 28.07]], "relaxed_positions_A": [[-4.28, 6.42, 6.91], [-3.21, 5.35, 9.08], [-1.07, 7.49, 9.08], [-2.14, 4.28, 11.24], [-4.28, 6.42, 13.95], [-1.07, 5.35, 16.09], [-3.21, 7.49, 16.09], [-2.14, 4.28, 18.24], [-4.28, 6.43, 20.98], [-3.18, 5.34, 23.1], [-1.01, 7.46, 23.12], [-2.13, 4.26, 25.25], [-4.28, 10.7, 6.91], [-3.21, 9.63, 9.08], [-5.34, 3.21, 9.08], [-2.14, 8.56, 11.24], [-4.28, 10.69, 13.95], [-1.07, 9.62, 16.09], [-3.21, 11.76, 16.09], [-2.14, 8.56, 18.24], [-4.32, 10.73, 21.0], [-3.23, 9.63, 23.12], [-5.34, 3.19, 23.05], [-2.15, 8.51, 25.22], [0.0, 2.14, 6.91], [-7.49, 5.35, 9.08], [-5.34, 7.49, 9.08], [-6.42, 4.28, 11.24], [0.0, 2.14, 13.95], [-5.35, 5.35, 16.09], [1.07, 3.21, 16.09], [-6.42, 4.28, 18.24], [-0.02, 2.16, 20.91], [-7.5, 5.34, 23.05], [-5.36, 7.47, 23.14], [-6.43, 4.27, 25.18], [0.0, 6.42, 6.91], [1.07, 5.35, 9.08], [3.21, 7.49, 9.08], [2.14, 4.28, 11.24], [0.0, 6.42, 13.95], [-5.35, 9.62, 16.09], [1.07, 7.49, 16.09], [2.14, 4.28, 18.24], [0.04, 6.38, 20.97], [1.09, 5.32, 23.15], [3.17, 7.5, 23.17], [-6.38, 8.55, 25.3], [-4.28, 2.14, 6.91], [1.07, 9.63, 9.08], [-1.07, 3.21, 9.08], [2.14, 8.56, 11.24], [0.0, 10.69, 13.95], [-1.07, 1.07, 16.09], [-3.21, 3.21, 16.09], [2.14, 8.56, 18.24], [0.04, 10.63, 20.96], [1.08, 9.61, 23.15], [-1.05, 3.2, 23.09], [2.15, 8.6, 25.34], [-4.25, 11.58, 46.83], [-2.56, 11.39, 45.79], [-7.77, 4.53, 44.91], [-3.17, 10.16, 44.3], [-5.02, 10.02, 43.39], [-6.15, 4.2, 42.46], [-4.37, 11.34, 41.96], [-2.53, 11.44, 41.02], [-7.84, 4.39, 40.06], [-3.21, 10.1, 39.62], [-5.03, 10.01, 38.65], [-6.13, 4.23, 37.69], [-4.35, 11.36, 37.24], [-2.53, 11.44, 36.28], [-7.84, 4.39, 35.32], [-3.21, 10.1, 34.87], [-5.03, 10.01, 33.91], [-6.15, 4.21, 32.98], [-4.37, 11.33, 32.47], [-2.53, 11.44, 31.55], [-7.8, 4.46, 30.65], [-3.13, 10.24, 30.02], [-5.05, 9.97, 29.16], [-6.05, 4.4, 28.16], [-6.39, 7.3, 46.83], [-4.7, 7.12, 45.79], [-5.63, 8.8, 44.91], [-5.31, 5.88, 44.3], [-7.16, 5.74, 43.39], [-4.01, 8.48, 42.46], [-6.5, 7.06, 41.96], [-4.67, 7.16, 41.02], [-5.7, 8.67, 40.06], [-5.35, 5.82, 39.62], [-7.17, 5.74, 38.65], [-4.0, 8.5, 37.69], [-6.49, 7.08, 37.24], [-4.67, 7.16, 36.28], [-5.7, 8.67, 35.32], [-5.35, 5.82, 34.87], [-7.17, 5.74, 33.91], [-4.01, 8.48, 32.98], [-6.51, 7.05, 32.47], [-4.67, 7.17, 31.55], [-5.67, 8.74, 30.64], [-5.27, 5.97, 30.01], [-7.19, 5.69, 29.17], [-3.9, 8.72, 28.11], [-1.4, 10.16, 46.83], [0.29, 9.97, 45.79], [-4.92, 3.1, 44.91], [-0.32, 8.73, 44.3], [-2.17, 8.59, 43.39], [-3.3, 2.78, 42.46], [-1.51, 9.91, 41.96], [0.32, 10.01, 41.02], [-4.99, 2.97, 40.06], [-0.36, 8.67, 39.62], [-2.18, 8.59, 38.65], [-3.28, 2.8, 37.69], [-1.5, 9.93, 37.24], [0.32, 10.01, 36.28], [-4.99, 2.97, 35.32], [-0.36, 8.67, 34.87], [-2.18, 8.59, 33.91], [-3.3, 2.78, 32.98], [-1.52, 9.9, 32.47], [0.32, 10.02, 31.55], [-4.95, 3.04, 30.66], [-0.28, 8.81, 30.01], [-2.2, 8.54, 29.16], [-3.2, 2.98, 28.13], [-3.53, 5.88, 46.83], [-1.85, 5.69, 45.79], [-2.78, 7.38, 44.91], [-2.46, 4.46, 44.3], [-4.31, 4.32, 43.39], [-1.16, 7.05, 42.46], [-3.65, 5.64, 41.96], [-1.82, 5.74, 41.02], [-2.85, 7.24, 40.06], [-2.5, 4.39, 39.62], [-4.31, 4.31, 38.65], [-1.14, 7.08, 37.69], [-3.64, 5.65, 37.24], [-1.82, 5.74, 36.28], [-2.85, 7.24, 35.32], [-2.5, 4.39, 34.87], [-4.31, 4.31, 33.91], [-1.16, 7.06, 32.98], [-3.66, 5.62, 32.47], [-1.82, 5.74, 31.55], [-2.81, 7.31, 30.64], [-2.41, 4.54, 30.01], [-4.34, 4.25, 29.17], [-1.05, 7.28, 28.11], [1.46, 8.73, 46.83], [3.14, 8.54, 45.79], [-2.07, 1.68, 44.91], [2.53, 7.31, 44.3], [0.68, 7.17, 43.39], [-0.45, 1.35, 42.46], [1.34, 8.49, 41.96], [3.17, 8.59, 41.02], [-2.14, 1.54, 40.06], [2.5, 7.24, 39.62], [0.68, 7.16, 38.65], [-0.43, 1.37, 37.69], [1.35, 8.5, 37.24], [3.17, 8.59, 36.28], [-2.14, 1.54, 35.32], [2.5, 7.24, 34.87], [0.68, 7.16, 33.91], [-0.45, 1.35, 32.98], [1.33, 8.47, 32.47], [3.17, 8.59, 31.55], [-2.1, 1.61, 30.65], [2.57, 7.39, 30.01], [0.65, 7.11, 29.15], [-0.32, 1.59, 28.1], [-0.68, 4.45, 46.83], [1.01, 4.26, 45.79], [0.07, 5.95, 44.91], [0.39, 3.03, 44.3], [-1.46, 2.89, 43.39], [1.69, 5.63, 42.46], [-0.8, 4.21, 41.96], [1.03, 4.31, 41.02], [-0.0, 5.82, 40.06], [0.36, 2.97, 39.62], [-1.46, 2.88, 38.65], [1.71, 5.65, 37.69], [-0.79, 4.23, 37.24], [1.03, 4.31, 36.28], [-0.0, 5.82, 35.32], [0.36, 2.97, 34.87], [-1.46, 2.88, 33.91], [1.69, 5.63, 32.98], [-0.81, 4.2, 32.47], [1.03, 4.32, 31.55], [0.04, 5.89, 30.64], [0.43, 3.11, 30.02], [-1.49, 2.83, 29.15], [1.81, 5.86, 28.11]], "largest_force_eV_per_A": 0.015}, "notes_on_the_results": {"warnings": ["In r²SCAN's narrower gaps the two crystals' bands overlap, so charge that passes between them may make the offsets too small."]}, "run_times": ["structure search with the learned potential PET-MAD and D3 (204 atoms): 517 s on 16 vCPUs (Intel Xeon).", "r²SCAN+rVV10 potentials and edges of a bulk crystal in our DFT code, 2 runs (6 to 8 atoms): 5 to 6 s each on 16 vCPUs (AMD EPYC, Intel Xeon).", "HSE06 band edges of a bulk crystal in our DFT code, 2 runs (6 to 8 atoms): 5 to 18 s each on 16 vCPUs (AMD EPYC).", "r²SCAN+rVV10 relaxation of a slab in our DFT code, 3 runs (60 to 204 atoms): 48 to 857 s each on 16 vCPUs (AMD EPYC, Intel Xeon).", "r²SCAN+rVV10 single point of a slab in our DFT code, 3 runs (60 to 204 atoms): 61 to 288 s each on 16 vCPUs (Intel Xeon)."]}